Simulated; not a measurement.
{"formula": "ScNi5In7", "space_group": "Imm2", "property": "plasma frequency and Fermi velocity", "method": {"name": "r²SCAN", "program": "The DFT code and BoltzTraP2 26.3.1", "known_error": "In our tests on 28 metals, its plasma frequencies missed the measured ones by 13% in the median and were mostly too high, most of all in the magnets Fe and FeSn, at 1.7 and 2.6 times the measured."}, "notes": ["BoltzTraP2 interpolated the bands from 2811 irreducible k-points. The sums over the Fermi surface are at 300 K, without spin–orbit coupling. The plasma frequency is Drude's, unscreened. All electrons are taken to have one mean free path λ, which isn't calculated. Correlations that make electrons heavier are left out."], "caution": "The crystal's structure or ground state is in some doubt; see the notes after the results.", "values": {"plasma_frequency_eV": 2.79, "rms_fermi_velocity_1e5_m_per_s": 3.0, "resistivity_times_mean_free_path_1e-16_ohm_m2": 21.4, "lowest_plasma_frequency_eV": 2.45, "highest_plasma_frequency_eV": 3.33, "resistivity_times_mean_free_path_along_best_axis_1e-16_ohm_m2": 16.9, "resistivity_times_mean_free_path_along_worst_axis_1e-16_ohm_m2": 26.8}, "structure": {"cell": {"a": 5.363, "b": 9.129, "c": 9.094}, "sites": [["Sc", "2a", 0, 0, 0], ["Ni", "2b", 0, 0.5, 0.2533], ["Ni", "8e", 0.2447, 0.2548, 0.743], ["In", "2a", 0, 0, 0.3394], ["In", "2a", 0, 0, 0.6768], ["In", "2b", 0, 0.5, 0.7253], ["In", "4d", 0, 0.3121, 0.4754], ["In", "4d", 0, 0.3323, 0.0118]], "relaxed_in": "r²SCAN", "starting_structure": "a guess, made by putting other elements into a known structure and scaling its cell"}, "ground_state": {"method": "r²SCAN", "program": "dft", "energy_above_hull_meV_per_atom": 113, "magnetic_order": "none", "kind_of_order_is_decided_in_this_method": false}, "notes_on_the_results": {"notes": ["The plasma frequency is 3.33 eV along c, 2.51 along a and 2.45 along b, with a root mean square of 2.79. On their own k-mesh, these sums have 0.57 states per eV and atom at the Fermi level.", "The resistivity times λ is 16.9 × 10⁻¹⁶ Ω m² along c, 22.8 along a and 26.8 along b, with a harmonic mean of 21.4.", "The remaining notes are on the crystal's structure and ground state.", "The magnetic order is undecided, since the lowest states are too close to rank with confidence."]}, "run_times": {"this_property": ["r²SCAN single point with band energies, 12 runs (13 atoms, 180 k-points): from 24 s (bands at 59 k-points) to 2.1 min (bands at 937 k-points) on 16 vCPUs, summing to 13 min.", "BoltzTraP2, band interpolation and Boltzmann transport, 5 runs (13 atoms, 8 bands): from 3 s (59 irreducible k-points) to 58 s (2,811 irreducible k-points) on 4 vCPUs (AMD EPYC), summing to 77 s.", "Together these used 3.6 vCPU-hours."]}}